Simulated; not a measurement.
{"formula": "AcNiSn2", "space_group": "Cmcm", "property": "plasma frequency and Fermi velocity", "method": {"name": "r²SCAN", "program": "The DFT code and BoltzTraP2 26.3.1", "known_error": "In our tests on 28 metals, its plasma frequencies missed the measured ones by 13% in the median and were mostly too high, most of all in the magnets Fe and FeSn, at 1.7 and 2.6 times the measured."}, "notes": ["BoltzTraP2 interpolated the bands from 176 irreducible k-points. The sums over the Fermi surface are at 300 K, without spin–orbit coupling. The plasma frequency is Drude's, unscreened. All electrons are taken to have one mean free path λ, which isn't calculated. Correlations that make electrons heavier are left out."], "structure": {"cell": {"a": 4.641, "b": 18.583, "c": 4.626}, "sites": [["Ac", "4c", 0, 0.1097, 0.25], ["Ni", "4c", 0, 0.3165, 0.25], ["Sn", "4c", 0, 0.4528, 0.25], ["Sn", "4c", 0, 0.7496, 0.25]], "relaxed_in": "r²SCAN", "starting_structure": "a guess, made by putting other elements into another crystal's structure, and relaxing or resizing it with learned potentials"}, "values": {"plasma_frequency_eV": 3.9, "rms_fermi_velocity_1e5_m_per_s": 5.7, "resistivity_times_mean_free_path_1e-16_ohm_m2": 19.9, "lowest_plasma_frequency_eV": 3.14, "highest_plasma_frequency_eV": 4.27, "resistivity_times_mean_free_path_along_best_axis_1e-16_ohm_m2": 17.0, "resistivity_times_mean_free_path_along_worst_axis_1e-16_ohm_m2": 29.0}, "ground_state": {"method": "r²SCAN", "program": "dft", "energy_above_hull_meV_per_atom": 0, "magnetic_order": "none"}, "notes_on_the_results": {"notes": ["The plasma frequency is 4.27 eV along c, 4.20 along a and 3.14 along b, with a root mean square of 3.90. On their own k-mesh, these sums have 0.45 states per eV and atom at the Fermi level.", "The resistivity times λ is 17.0 × 10⁻¹⁶ Ω m² along c, 17.4 along a and 29.0 along b, with a harmonic mean of 19.9."]}, "run_times": {"this_property": ["r²SCAN single point with band energies (8 atoms, 280 k-points, bands at 79 k-points): 96 s on 4 vCPUs (Intel Xeon).", "r²SCAN single point with band energies, 2 runs (8 atoms, 280 k-points): 22 s (bands at 176 k-points) and 32 s (bands at 320 k-points) on 16 vCPUs (Intel Xeon).", "BoltzTraP2, band interpolation and Boltzmann transport, 2 runs (8 atoms, 5 bands): 4 s (79 irreducible k-points) and 4 s (176 irreducible k-points) on 4 vCPUs (AMD EPYC).", "Together these used 21 vCPU-minutes."]}}